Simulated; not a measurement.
{"formula": "Ag2ScF5", "space_group": "Pnma", "property": "elastic stiffness", "method": {"name": "r²SCAN, from the stresses under strains of about 1% with the atoms relaxed, at 0 K", "program": "dft", "known_error": "In our tests of r²SCAN on semiconductors and insulators without moments, the bulk modulus was typically 6% from the measured one (167 crystals), and the shear modulus 4%, mostly too high (57)."}, "notes": ["The constants are the independent ones, in Voigt's notation, with x along a and y in the plane of a and b.", "The first three moduli are a polycrystal's, as Hill's means of Reuss's and Voigt's bounds, and they give the sound speeds and the Debye temperature. The hydrostatic bulk modulus is a single crystal's, in the limit of zero pressure. The minimum conductivity is Cahill's estimate of what vibrations alone would carry in the same solid fully disordered, at high temperature, and isn't the crystal's.", "An elastically stable crystal can still have unstable vibrations.", "The remaining notes are on the crystal's structure and ground state.", "r²SCAN puts Cu's and Ag's filled d levels too high, so such a compound's gap is typically 1 to 2 eV too narrow, and can close."], "structure": {"cell": {"a": 10.161, "b": 6.65, "c": 6.159}, "sites": [["Ag", "8d", 0.172, 0.0031, 0.0391], ["Sc", "4c", 0.0042, 0.25, 0.5693], ["F", "4c", 0.017, 0.25, 0.9031], ["F", "4c", 0.1662, 0.25, 0.3781], ["F", "4c", 0.3095, 0.25, 0.8334], ["F", "8d", 0.0745, 0.5405, 0.6507]], "relaxed_in": "r²SCAN", "starting_structure": "a guess, made by putting other elements into another crystal's structure, and relaxing or resizing it with learned potentials"}, "values": {"bulk_modulus_GPa": 71.2, "shear_modulus_GPa": 18.5, "young_modulus_GPa": 51.2, "poisson_ratio": 0.38, "elastically_stable": true, "elastic_constants_GPa": {"C11": 88.1, "C12": 58.4, "C13": 53.6, "C22": 129, "C23": 65.9, "C33": 85.3, "C44": 26.8, "C55": 13.5, "C66": 15.1}, "density_g_per_cm3": 5.68, "hydrostatic_bulk_modulus_GPa": 69.3, "bulk_modulus_bounds_GPa": [69.3, 73.1], "shear_modulus_bounds_GPa": [17.7, 19.4], "universal_anisotropy_index": 0.53, "bulk_over_shear_modulus": 3.84, "young_moduli_along_x_y_z_GPa": [50.7, 72.9, 42.5], "linear_compressibilities_along_x_y_z_per_TPa": [6.35, 1.53, 6.55], "longitudinal_sound_speed_km_per_s": 4.11, "transverse_sound_speed_km_per_s": 1.81, "mean_sound_speed_km_per_s": 2.04, "debye_temperature_K": 258, "minimum_lattice_thermal_conductivity_W_per_m_K": 0.78}, "ground_state": {"method": "r²SCAN", "program": "dft", "energy_above_hull_meV_per_atom": 0, "magnetic_order": "none"}, "run_times": {"this_property": ["r²SCAN relaxation in a fixed cell for the elastic constants, 7 runs (32 atoms, 48 k-points): from 22 s (1 step) to 72 s (5 steps) on 16 vCPUs (Intel Xeon), summing to 5.2 min."]}}